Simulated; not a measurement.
{"reaction": "TaBr2Cl3 + HCl → TaBrCl4 + HBr", "what": "Protolysis in the gas: the Cl of HCl takes the place of Br on Ta, and that leaves with its H.", "about": "One reaction of two uncharged molecules in the gas. The first is a precursor for atomic layer or chemical vapour deposition, a fragment of one or the product of its earlier exchanges, and the other a co-reactant, etchant, by-product or radical that it may meet. Such reactions run where doses overlap, and are only analogues of those on a surface. The reaction was listed by rule, so the same pair may react faster in another way, and its molecules may never have been made. Each is taken as a monomer, though some, such as BH3 and many of Al's, dimerise. Formulas show which atoms are joined, and no multiple bonds.", "method": {"program": "PySCF 2.15.1, in Gaussian basis sets with density fitting. Elements beyond Kr have scalar-relativistic core potentials, and lighter ones no relativity.", "search": "The learned potential OrbMol-v2 searched each molecule's shapes, conformers and spins. It sought the path from random guesses with the bonds half made, and by drawing the free molecules together, and followed each saddle down on both sides. Isomers of one complex are taken to interconvert freely.", "structures": "The lowest few forms of each molecule and the lowest path's saddles were relaxed in ωB97X-D3(BJ), in def2-TZVP with def2-SVP on C and H. So were that path's intermediates, and the reactants' complex and the deepest one where the potential binds them by over 34 kJ/mol, in one whole spin. That functional also gave the harmonic vibrations (by finite differences), the dipoles, the Mayer bond orders and the Hirshfeld charges, whose free atoms are spherical, spin-restricted Hartree–Fock ones.", "energies": "Single points on those structures in def2-TZVPD, with no counterpoise correction. ωB97M-V is the main method, and each molecule has the spin that is lowest in it. Open shells are unrestricted, and so is a singlet saddle, pair's complex or molecule with a partly filled d shell, where ωB97X-D3(BJ) finds that lower. Those states were tested for stability only in that functional, from which the others start. The d⁰ molecules of Cr, Ru and Os were tested too, unless a doubt says otherwise, but are taken as open shells only where all four functionals prefer that by 8 kJ/mol or more, since exact exchange favours it. Other singlet molecules are restricted and untested. r²SCAN has no exact exchange, and usually puts barriers too low. Spin–orbit coupling is left out, but for the levels of free O, OH and halogen atoms, which are from separate first-order PBE0 runs in our DFT code.", "CCSD(T)": "On restricted Hartree–Fock orbitals with a frozen core, in def2-TZVPP, plus MP2's change on going to def2-QZVPP. It isn't extrapolated to a complete basis. Transition metals' outer s and p shells, and the d shells of Ga to Br and In to I, are correlated in these valence bases with no counterpoise correction, which overbinds their saddles and complexes (by up to 26 kJ/mol, or 39%, in a few tests in MP2).", "thermal_terms": "Ideal gases at 1 bar, of rigid rotors with unscaled harmonic vibrations, each in one conformer. The entropy of modes under about 100 cm⁻¹ is damped by Grimme's formula. All the methods share these terms.", "rates": "Transition-state theory from the free reactants over each saddle, with Eckart's tunnelling. That is in series with their meeting, as hard spheres 5 Å across, and with the products' parting, by detailed balance with such a meeting (or for a single product, with its falling apart at kT/h). They're forward rates, in the limit of high pressure, with any complex in a steady state. An error of 10 kJ/mol changes one eightfold at 300 °C. The shared entropies' error can be tenfold too, and isn't in the spread."}, "known_errors": ["Against measurements on small molecules, ωB97M-V missed three of our five marks. Its reaction enthalpies are off by 7 kJ/mol on average (8%) in 27 cases with no transition metal, which passed, and by 20 (24%) in 14 with one, which missed. Its 16 rates of abstraction are off threefold on average, which passed. Its 12 other rates are off twentyfold, and their changes between like cases by 106%, which missed. The worst are its only two of transition metals: Ti(NMe2)4 with NH3 is ten million times too slow, for no known reason, and Fe(CO)4 with H2, which changes spin, 20,000 times too fast. Its 20 activation energies are off by 7 kJ/mol (42%), which missed. In that order CCSD(T), which lacks that Ti case, is off by 6%, 16%, elevenfold, eightfold and 21%. Four more cases have no calculated rate. Nearly all the rates are of silanes and germanes, and none is of Mo, W, Ru, Rh or Ir, nor of an exchange between centres, a silylation, an addition to an oxo or a transfer of O.", "In 47 random cases with a rate, most of them small, a separate search from other random starts gave one over ten times higher in 1 (2%), by 300,000 times, and over ten times lower in 2.", "DFT refines only the potential's lowest saddle for a stage, unless that fails. "], "molecules": {"TaBr2Cl3": {"spin": "singlet", "reacting_bonds": ["Ta–Br 2.42 Å, order 1.22"], "charges_e": ["Ta +0.55"], "dipole_D": 0.17, "symmetry_number": 2}, "HCl": {"spin": "singlet", "reacting_bonds": ["H–Cl 1.28 Å, order 0.99"], "dipole_D": 1.26, "symmetry_number": 1}, "TaBrCl4": {"spin": "singlet", "reacting_bonds": ["Ta–Cl 2.27 Å, order 1.23"], "charges_e": ["Ta +0.58"], "dipole_D": 0.18, "symmetry_number": 2}, "HBr": {"spin": "singlet", "reacting_bonds": ["H–Br 1.42 Å, order 0.99"], "dipole_D": 0.95, "symmetry_number": 1}}, "reaction_enthalpy_at_298_K_kJ_mol": {"ωB97M-V": -3.4, "PW6B95-D3(BJ)": -0.6, "PBE0-D3(BJ)": -0.7, "r²SCAN-D4": -3.4, "CCSD(T)": 0.7, "range": "4.1 kJ/mol, of values near zero", "signs": "too near zero to tell"}, "of_which_zero_point_kJ_mol": -0.6, "reaction_entropy_at_298_K_J_mol_K": 2.2, "ωB97M-V_reaction_free_energy_at_1_bar_kJ_mol": {"100 °C": -4.3, "200 °C": -4.6, "300 °C": -4.9, "400 °C": -5.3}, "paths": [{"whole_spin": "singlet", "tries": 192, "path": "The lowest found. A lower one may exist.", "stages": [{"saddle_between": "the reactants' complex and the products' complex, by descents in DFT", "imaginary_mode_cm-1": "546i", "enthalpy_over_the_free_reactants_at_298_K_kJ_mol": {"ωB97M-V": 15.6, "PW6B95-D3(BJ)": 12.3, "PBE0-D3(BJ)": 4.7, "r²SCAN-D4": 1.3, "CCSD(T)": 13.9, "range": "14.3 kJ/mol, 150% of their mean size", "signs": "too near zero to tell"}, "of_which_zero_point_kJ_mol": -3.3, "entropy_at_298_K_J_mol_K": -150.9, "parting": ["Ta–Br 2.73 Å, order 0.58", "H–Cl 1.59 Å, order 0.41"], "forming": ["Ta–Cl 2.54 Å, order 0.63", "H–Br 1.66 Å, order 0.50"], "charge_on_the_first_reactants_atoms_e": 0.0, "structure_Å": "Ta 0.00 0.00 0.00; Br 2.45 -0.46 -1.10; Br 0.31 -1.82 1.54; Cl 1.12 1.51 1.32; Cl -2.05 0.78 0.54; Cl -0.77 -1.36 -1.69; Cl 0.31 1.72 -1.84; H 1.62 0.81 -1.79"}]}], "rates": {"°C": [100, 200, 300, 400], "log10_rate_constant_cm3_per_molecule_and_s": {"ωB97M-V": [-16.4, -15.8, -15.3, -15.0], "PW6B95-D3(BJ)": [-15.9, -15.4, -15.0, -14.7], "PBE0-D3(BJ)": [-14.8, -14.5, -14.3, -14.1], "r²SCAN-D4": [-14.4, -14.2, -14.0, -13.8], "CCSD(T)": [-16.1, -15.6, -15.2, -14.8], "range": [2.0, 1.6, 1.3, 1.2]}, "ωB97M-V_log10_chance_per_collision": [-7.0, -6.4, -6.0, -5.7], "ωB97M-V_limited_at_300_°C_by": "a saddle", "ωB97M-V_tunnelling_factor_at_the_highest_saddle": [1.2, 1.1, 1.1, 1.1]}, "run_times": ["search over shapes, conformers and spins, with the learned potential OrbMol-v2, 4 runs (2 to 6 atoms): 10 to 18 s each on 4 vCPUs (AMD EPYC, Intel Xeon).", "ωB97X-D3(BJ) relaxations and vibrations, and single points in four functionals, in PySCF, 2 runs (6 atoms): 690 to 2,041 s each on 8 vCPUs (AMD EPYC, Intel Xeon).", "ωB97X-D3(BJ) relaxations and vibrations, and single points in four functionals, in PySCF, 2 runs (2 atoms): 8 to 10 s each on 4 vCPUs (AMD EPYC).", "search for a reaction's path, with the learned potential OrbMol-v2, 2 runs (8 atoms): 92 to 261 s each on 16 vCPUs (AMD EPYC).", "ωB97X-D3(BJ) saddle search and vibrations, and single points in four functionals, in PySCF (8 atoms): 4,582 s on 8 vCPUs (Intel Xeon).", "CCSD(T) in a triple-zeta basis, and MP2 in that and a quadruple-zeta one, in PySCF (8 atoms): 2,410 s on 32 vCPUs (AMD EPYC).", "CCSD(T) in a triple-zeta basis, and MP2 in that and a quadruple-zeta one, in PySCF, 2 runs (6 atoms): 445 to 2,230 s each on 16 vCPUs (AMD EPYC).", "CCSD(T) in a triple-zeta basis, and MP2 in that and a quadruple-zeta one, in PySCF, 2 runs (2 atoms): 4 to 6 s each on 4 vCPUs (AMD EPYC)."]}